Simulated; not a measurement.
{"property": "how strain changes a point defect's energies", "host": "zinc-blende InP", "formula": "InP", "defect": "N on a site of P paired with a vacancy of P", "symbol": "N_P–v_P", "method": "Plane-wave PAW DFT, in a supercell of 256 sites with one k-point away from Γ, Gaussian smearing of 0.01 eV and no symmetry, at 0 K and without vibrations, dispersion or spin–orbit coupling. Each charge starts from its own lowest site, structure and spin, which a search of many sites, rebonded shapes and random moves had found in r²SCAN and HSE06, without strain and with an older build. Other low shapes or spins were tried again here, and any that came lower was taken. HSE06 relaxed the atoms to 0.005 eV/Å without strain, and to 0.01 at each strain of the series. DD-r²SCAN and r²SCAN each moved the atoms again, without strain. Each method has its own lattice and elastic constants, and its cutoff's middle is 510 eV in HSE06, 570 eV in DD-r²SCAN and 570 eV in r²SCAN. DD-r²SCAN is a dielectric-dependent global hybrid on r²SCAN, whose 10.3% of exact exchange is the inverse of r²SCAN's optical permittivity. Each relaxed cell was searched for lower electronic states. A strained one starts from the unstrained structure and magnetic order, so another form may come lower under strain. Dipoles come from the stress less the perfect supercell's, averaged over the defect's own symmetry. Charged formation energies have Kumagai and Oba's correction, with r²SCAN's static permittivity and its slope in the strain. Their dipoles take the band edge's own slope, in place of the program's estimated offset.", "known_error": "Against measurements, and as a share of their mean size, HSE06 missed the volumes of 12 dopants in Si, Ge, GaAs and diamond by 20% on average, the pressure shifts of 16 levels in Si, Ge, GaAs and InP by 19%, and the traceless dipoles of 6 defects in Si and diamond by 26%, with every clear sign right. Most of those levels' shifts are largely the band's own. No other host was checked, and so no oxide or nitride.", "definitions": "Strain and stress are positive in tension. The conventional cell's a lies along x and its b in the plane of x and y, and tensors are listed as xx, yy, zz, yz, xz and xy. The elastic dipole is minus the formation energy's slope in the strain, with the atoms' chemical potentials fixed. The relaxation volume is that energy's slope in the pressure, where 1 Å³ is 6.24 meV/GPa. It's the crystal's change of volume at a fixed number of sites. An atom's listed neighbours are only its nearest, and may leave out bonds that are over about a tenth longer. So these volumes and the series leave out the new site that a vacancy's atom may take elsewhere, which its formation volume and enthalpy would include. A charged defect's values depend on where its electrons go, and have the Fermi level tied to the valence band's top unless they name the conduction band. Where a strain splits either edge, dipoles and slopes take its mean, while the series takes the highest valence state and the lowest conduction one. Under biaxial strain the crystal is a film on the named plane with a free face, and under uniaxial stress a bar along the named direction with free sides, both by linear elasticity. Slopes are for the printed orientation under each equivalent plane or direction. The series takes at each sign the one that lowers the energy most, as if the defect could turn. Each charge is oriented and turned by itself, so the difference of two charges' printed slopes needn't be a level's.", "notes": ["In HSE06 the correction for the charge's images gives +3 Å³ of the relaxation volume of the charge +3, which is less sure for that."], "host_crystal": {"space_group": "F-43m", "a_b_c_Å": {"HSE06": [5.902, 5.902, 5.902], "DD-r²SCAN": [5.892, 5.892, 5.892], "r²SCAN": [5.907, 5.907, 5.907]}, "volume_per_atom_Å3": {"HSE06": 25.7, "DD-r²SCAN": 25.57, "r²SCAN": 25.76}, "bulk_modulus_GPa": {"HSE06": 69, "DD-r²SCAN": 71, "r²SCAN": 68}, "elastic_constants_in_HSE06_GPa": {"C11": 100, "C12": 54, "C44": 47}, "band_gap_eV": {"HSE06": 1.36, "DD-r²SCAN": 1.53, "r²SCAN": 1.03}, "gap_under_pressure_meV_per_GPa": {"HSE06": 88.6, "DD-r²SCAN": 87.6, "r²SCAN": 85.4}, "dipole_to_add_per_unit_charge_for_the_conduction_band_in_HSE06_eV": [6.1, 6.1, 6.1, 0.0, 0.0, 0.0]}, "states": [{"charge": 3, "net_spin_μB": 0, "structure_in_HSE06": {"point_group_within_0.04_Å": "m", "in_words": "One N has 4 In at 2.14 to 2.31 Å, and lies on a site of P, which in the perfect crystal has 4 neighbours at a mean 2.56 Å. A site of P, which in the perfect crystal has 4 neighbours at a mean 2.56 Å, is empty, with 4 In at 3.12 to 3.25 Å from its middle. The host's other largest moves are In by 0.76 Å, In by 0.59 Å, In by 0.56 Å and In by 0.56 Å.", "nearest_atoms_Å": ["N -1.52 -1.52 0.01", "In -0.49 -0.48 1.58", "In -0.17 -2.80 -1.27", "In -2.80 -0.17 -1.27", "In -2.87 -2.87 1.31", "In 3.31 -0.29 -1.80", "In -0.29 3.32 -1.80", "In 3.34 3.34 1.79"]}, "Bader_charges_and_volumes_in_HSE06": "N -1.47 e and 18.3 Å³; the perfect host's In +0.99 e and 21.4 Å³; the perfect host's P -0.99 e and 30.0 Å³", "elastic_dipole_eV": {"HSE06": [2.3, 2.3, -0.3, -0.1, -0.1, 2.0], "DD-r²SCAN": [2.1, 2.1, -0.6, 0.0, 0.0, 2.0], "r²SCAN": [2.3, 2.3, -0.3, 0.0, 0.0, 1.9]}, "relaxation_volume_Å3": {"HSE06": 3.3, "DD-r²SCAN": 2.7, "r²SCAN": 3.4}, "relaxation_volume_with_the_Fermi_level_at_the_conduction_band_Å3": {"HSE06": 45.9, "DD-r²SCAN": 44.8, "r²SCAN": 44.5}, "slopes_of_the_formation_energy": {"meV_per_%_of_biaxial_strain": {"(0 0 1)": {"HSE06": -49, "DD-r²SCAN": -49, "r²SCAN": -49}, "(0 1 0), (1 0 0)": {"HSE06": 4, "DD-r²SCAN": 8, "r²SCAN": 5}}, "meV_per_%_of_strain_under_uniaxial_stress": {"[1 1 0]": {"HSE06": -44, "DD-r²SCAN": -44, "r²SCAN": -44}, "[1 -1 0]": {"HSE06": -4, "DD-r²SCAN": -4, "r²SCAN": -5}, "[1 0 -1], [0 1 -1]": {"HSE06": 2, "DD-r²SCAN": 3, "r²SCAN": 2}, "[0 1 1], [1 0 1]": {"HSE06": 3, "DD-r²SCAN": 4, "r²SCAN": 3}}}}, {"charge": 1, "net_spin_μB": 0, "structure_in_HSE06": {"point_group_within_0.04_Å": "1", "in_words": "One N has 4 In at 2.15 to 2.28 Å, and lies on a site of P, which in the perfect crystal has 4 neighbours at a mean 2.56 Å. A site of P, which in the perfect crystal has 4 neighbours at a mean 2.56 Å, is empty, with 2 In at 2.14 to 2.17 Å, 1 In at 2.85 Å and 1 In at 3.12 Å from its middle. The host's other largest moves are In by 0.63 Å, In by 0.46 Å, In by 0.44 Å and In by 0.32 Å.", "nearest_atoms_Å": ["N -1.50 -1.51 0.01", "In 0.36 2.89 -1.18", "In -0.43 -0.41 1.51", "In 2.70 2.91 1.13", "In -0.17 -2.79 -1.28", "In -2.74 -0.14 -1.31", "In -2.84 -2.84 1.30", "In 3.16 -0.11 -1.66"]}, "Bader_charges_and_volumes_in_HSE06": "N -1.47 e and 18.0 Å³", "elastic_dipole_eV": {"HSE06": [-13.7, -11.4, -16.3, -0.5, -4.1, 2.3], "DD-r²SCAN": [-14.2, -11.9, -16.9, -0.5, -4.1, 2.3], "r²SCAN": [-13.6, -11.6, -16.2, -0.5, -3.8, 2.3]}, "relaxation_volume_Å3": {"HSE06": -31.9, "DD-r²SCAN": -32.2, "r²SCAN": -32.4}, "relaxation_volume_with_the_Fermi_level_at_the_conduction_band_Å3": {"HSE06": -17.7, "DD-r²SCAN": -18.2, "r²SCAN": -18.7}, "slopes_of_the_formation_energy": {"meV_per_%_of_biaxial_strain": {"(0 0 1)": {"HSE06": 76, "DD-r²SCAN": 77, "r²SCAN": 75}, "(0 1 0)": {"HSE06": 178, "DD-r²SCAN": 181, "r²SCAN": 172}, "(1 0 0)": {"HSE06": 130, "DD-r²SCAN": 133, "r²SCAN": 129}}, "meV_per_%_of_strain_under_uniaxial_stress": {"[1 1 0]": {"HSE06": 14, "DD-r²SCAN": 15, "r²SCAN": 14}, "[1 -1 0]": {"HSE06": 61, "DD-r²SCAN": 61, "r²SCAN": 61}, "[1 0 -1]": {"HSE06": 47, "DD-r²SCAN": 48, "r²SCAN": 47}, "[0 1 1]": {"HSE06": 70, "DD-r²SCAN": 71, "r²SCAN": 70}, "[0 1 -1]": {"HSE06": 59, "DD-r²SCAN": 61, "r²SCAN": 59}, "[1 0 1]": {"HSE06": 130, "DD-r²SCAN": 131, "r²SCAN": 123}}}}, {"charge": -1, "net_spin_μB": 0, "structure_in_HSE06": {"point_group_within_0.04_Å": "1", "in_words": "One N has 4 In at 2.21 to 2.28 Å, and lies on a site of P, which in the perfect crystal has 4 neighbours at a mean 2.56 Å. A site of P, which in the perfect crystal has 4 neighbours at a mean 2.56 Å, is empty, with 3 In at 2.16 to 2.21 Å and 1 In at 2.43 Å from its middle. The host's other largest moves are In by 0.63 Å, In by 0.60 Å, In by 0.57 Å and In by 0.53 Å.", "nearest_atoms_Å": ["N -1.47 -1.53 -0.03", "In 0.41 3.06 -1.05", "In 2.49 -0.07 -1.08", "In -2.75 -2.75 1.30", "In 2.59 3.09 1.13", "In -0.21 -2.82 -1.33", "In -2.69 -0.13 -1.26", "In 0.13 -0.26 0.98"]}, "Bader_charges_and_volumes_in_HSE06": "N -1.48 e and 17.6 Å³", "elastic_dipole_eV": {"HSE06": [-24.9, -13.2, -24.1, 0.7, 0.1, 1.7], "DD-r²SCAN": [-25.6, -13.6, -24.7, 0.7, 0.1, 1.7], "r²SCAN": [-24.5, -13.3, -23.7, 0.6, 0.1, 1.7]}, "relaxation_volume_Å3": {"HSE06": -48.0, "DD-r²SCAN": -48.0, "r²SCAN": -48.2}, "relaxation_volume_with_the_Fermi_level_at_the_conduction_band_Å3": {"HSE06": -62.1, "DD-r²SCAN": -62.0, "r²SCAN": -61.9}, "slopes_of_the_formation_energy": {"meV_per_%_of_biaxial_strain": {"(0 0 1)": {"HSE06": 124, "DD-r²SCAN": 123, "r²SCAN": 120}, "(0 1 0)": {"HSE06": 349, "DD-r²SCAN": 354, "r²SCAN": 337}, "(1 0 0)": {"HSE06": 106, "DD-r²SCAN": 104, "r²SCAN": 102}}, "meV_per_%_of_strain_under_uniaxial_stress": {"[1 1 0]": {"HSE06": 44, "DD-r²SCAN": 44, "r²SCAN": 42}, "[1 -1 0]": {"HSE06": 79, "DD-r²SCAN": 78, "r²SCAN": 77}, "[1 0 -1]": {"HSE06": 174, "DD-r²SCAN": 177, "r²SCAN": 169}, "[0 1 1]": {"HSE06": 45, "DD-r²SCAN": 45, "r²SCAN": 44}, "[0 1 -1]": {"HSE06": 60, "DD-r²SCAN": 58, "r²SCAN": 57}, "[1 0 1]": {"HSE06": 171, "DD-r²SCAN": 174, "r²SCAN": 166}}}}], "levels": [{"transition": "(+3/+1)", "notes": ["In r²SCAN it lies outside the gap."], "above_the_valence_band_eV": {"HSE06": 0.27, "DD-r²SCAN": 0.21, "r²SCAN": -0.04}, "growth_of_its_distance_from_the_valence_band_meV_per_GPa": {"HSE06": -110, "DD-r²SCAN": -109, "r²SCAN": -112}, "growth_of_its_distance_from_the_conduction_band_meV_per_GPa": {"HSE06": 198, "DD-r²SCAN": 197, "r²SCAN": 197}}, {"transition": "(+1/-1)", "above_the_valence_band_eV": {"HSE06": 1.0, "DD-r²SCAN": 0.97, "r²SCAN": 0.71}, "growth_of_its_distance_from_the_valence_band_meV_per_GPa": {"HSE06": -50, "DD-r²SCAN": -49, "r²SCAN": -49}, "growth_of_its_distance_from_the_conduction_band_meV_per_GPa": {"HSE06": 139, "DD-r²SCAN": 137, "r²SCAN": 135}}], "agreement_of_the_methods": "Each of the defect's volumes and slopes has 3 methods. Of the 30 that aren't close to zero, they agree on every sign, and their range is a median 3% of the largest size. They agree on the order of the charges' volumes.", "series_in_HSE06": {"hydrostatic_pressure": {"volume_change_%": [-1.5, 0.0, 1.5], "pressure_GPa": [1.08, 0.0, -1.0], "band_gap_eV": [1.456, 1.364, 1.272], "charge_+3": {"change_in_formation_energy_meV": [17, 0, -24], "the_same_at_the_conduction_band_meV": [292, 0, -301], "mean_distance_from_N_to_its_4_nearest_In_Å": [2.228, 2.241, 2.254], "mean_distance_from_an_empty_site_of_P_to_its_neighbours_Å": [3.123, 3.156, 3.189]}, "charge_+1": {"change_in_formation_energy_meV": [-220, 0, 195], "the_same_at_the_conduction_band_meV": [-128, 0, 103], "mean_distance_from_N_to_its_4_nearest_In_Å": [2.228, 2.24, 2.252], "mean_distance_from_an_empty_site_of_P_to_its_neighbours_Å": [2.521, 2.568, 2.61]}, "charge_-1": {"change_in_formation_energy_meV": [-325, 0, 298], "mean_distance_from_N_to_its_4_nearest_In_Å": [2.224, 2.235, 2.245], "mean_distance_from_an_empty_site_of_P_to_its_neighbours_Å": [2.222, 2.249, 2.277]}, "(+3/+1)_above_the_valence_band_eV": [0.155, 0.273, 0.383], "(+1/-1)_above_the_valence_band_eV": [0.951, 1.004, 1.055]}, "biaxial_strain_on_(0 0 1)_unless_another_is_named": {"strain_%": [-2.0, -1.0, 0.0, 1.0, 2.0], "stress_GPa": [-2.05, -0.99, 0.0, 0.94, 1.82], "volume_change_per_unit_strain": 0.93, "band_gap_eV": [1.398, 1.384, 1.364, 1.24, 1.119], "rise_of_the_valence_top_beyond_its_mean_slope_meV": [75, 36, 0, 66, 127], "what_spin–orbit_coupling_would_add_to_that_rise_meV": [-3, -2, 0, -21, -28], "charge_+3": {"plane": ["(0 1 0)", "(0 1 0)", null, "(0 0 1)", "(0 0 1)"], "change_in_formation_energy_meV": [164, 90, 0, 140, 248], "the_same_at_the_conduction_band_meV": [265, 150, 0, -232, -487], "mean_distance_from_N_to_its_4_nearest_In_Å": [2.223, 2.231, 2.241, 2.246, 2.252], "mean_distance_from_an_empty_site_of_P_to_its_neighbours_Å": [3.114, 3.136, 3.156, 3.176, 3.197]}, "charge_+1": {"plane": ["(0 1 0)", "(0 1 0)", null, "(0 0 1)", "(0 0 1)"], "change_in_formation_energy_meV": [-329, -154, 0, 132, 242], "the_same_at_the_conduction_band_meV": [-295, -134, 0, 8, -3], "mean_distance_from_N_to_its_4_nearest_In_Å": [2.224, 2.232, 2.24, 2.245, 2.251], "mean_distance_from_an_empty_site_of_P_to_its_neighbours_Å": [2.542, 2.553, 2.568, 2.602, 2.636]}, "charge_-1": {"plane": ["(0 1 0)", "(0 1 0)", null, "(1 0 0)", "(1 0 0)"], "change_in_formation_energy_meV": [-832, -399, 0, 35, 64], "mean_distance_from_N_to_its_4_nearest_In_Å": [2.222, 2.228, 2.235, 2.241, 2.247], "mean_distance_from_an_empty_site_of_P_to_its_neighbours_Å": [2.232, 2.24, 2.249, 2.27, 2.291]}, "(+3/+1)_above_the_valence_band_eV": [0.027, 0.151, 0.273, 0.269, 0.27], "(+1/-1)_above_the_valence_band_eV": [0.752, 0.881, 1.004, 0.955, 0.915]}, "uniaxial_stress_along_[1 1 0]_unless_another_is_named": {"strain_%": [-1.0, 0.0, 1.0], "stress_GPa": [-0.97, 0.0, 0.94], "volume_change_per_unit_strain": 0.46, "band_gap_eV": [1.339, 1.364, 1.302], "rise_of_the_valence_top_beyond_its_mean_slope_meV": [51, 0, 32], "what_spin–orbit_coupling_would_add_to_that_rise_meV": [-18, 0, -8], "charge_+3": {"direction": ["[0 1 1]", null, "[1 1 0]"], "change_in_formation_energy_meV": [146, 0, 49], "the_same_at_the_conduction_band_meV": [71, 0, -137], "mean_distance_from_N_to_its_4_nearest_In_Å": [2.236, 2.241, 2.242], "mean_distance_from_an_empty_site_of_P_to_its_neighbours_Å": [3.145, 3.156, 3.167]}, "charge_+1": {"direction": ["[1 0 1]", null, "[1 1 0]"], "change_in_formation_energy_meV": [-83, 0, 43], "the_same_at_the_conduction_band_meV": [-108, 0, -19], "mean_distance_from_N_to_its_4_nearest_In_Å": [2.236, 2.24, 2.241], "mean_distance_from_an_empty_site_of_P_to_its_neighbours_Å": [2.57, 2.568, 2.583]}, "charge_-1": {"direction": ["[1 0 -1]", null, "[1 1 0]"], "change_in_formation_energy_meV": [-231, 0, 8], "mean_distance_from_N_to_its_4_nearest_In_Å": [2.232, 2.235, 2.237], "mean_distance_from_an_empty_site_of_P_to_its_neighbours_Å": [2.245, 2.249, 2.26]}, "(+3/+1)_above_the_valence_band_eV": [0.158, 0.273, 0.27], "(+1/-1)_above_the_valence_band_eV": [0.93, 1.004, 0.987]}}, "run_times": ["r²SCAN relaxation and search for lower states of the perfect supercell, in the DFT code (256 atoms): 238 s on 32 vCPUs (AMD EPYC).", "r²SCAN relaxation, in the DFT code, 7 runs (255 atoms): 276 to 1,063 s each on 16 vCPUs (AMD EPYC, Intel Xeon).", "HSE06 relaxation and search for lower states of the perfect supercell, in the DFT code (256 atoms): 87 s on one H200.", "HSE06 relaxation and search for lower states, in the DFT code, 3 runs (255 atoms): 106 to 114 s each on one H100.", "HSE06 relaxations and searches for lower states under strain of the perfect supercell, in the DFT code, 7 runs (256 atoms): 165 to 323 s each on one H200.", "HSE06 relaxations and searches for lower states under strain of the perfect supercell, in the DFT code (256 atoms): 186 s on one H100.", "HSE06 relaxations and searches for lower states under strain, in the DFT code, 3 runs (255 atoms): 800 to 837 s each on one H100.", "DD-r²SCAN relaxation and search for lower states of the perfect supercell, in the DFT code (256 atoms): 119 s on one H200.", "DD-r²SCAN relaxation and search for lower states, in the DFT code, 3 runs (255 atoms): 140 to 144 s each on one H100.", "r²SCAN relaxation and search for lower states, in the DFT code, 3 runs (255 atoms): 386 to 1,008 s each on 32 vCPUs (AMD EPYC, Intel Xeon)."]}